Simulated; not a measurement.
{"formula": "V3Ru", "space_group": "Immm", "property": "orbital make-up of the electronic states", "method": {"name": "r²SCAN, with Löwdin's projections of the states", "program": "our DFT code", "known_error": "In our tests on 61 crystals, our DFT code and VASP agreed within 0.05 eV on a centre and 1 point on a share nine times in ten, but another choice of orbitals often changes a share by 10 to 60% of itself, and typically moves a centre by 0.1 eV, or by 0.3 for an early metal's d and 0.7 for a metal's p."}, "notes": ["Our DFT code projects the states on free atoms' orbitals, made orthogonal by Löwdin's method, and our own script averages over energy, so counts and shares are approximate.", "A shell's centre is the mean energy of the middle 80% of its filled states, over all its element's atoms, and its marks are the means around their 10% and 90% points. Its count includes its share of the bonds, so a formally empty shell has one too.", "Energies are from the Fermi level, and states are counted down to −12 eV, or −17 for V 3d. A shell may have gaps between its marks, so its centre is a mean and needn't be a level. Weight in a distant band can pull a mark far out, and the centre too.", "Densities of states are of both spins, and are converged to about 5%, except beside narrow peaks and in dips. Those at the Fermi level are averaged over about 0.1 eV, so beside a steep edge they take in its tail.", "The rest of the states lies in shells that aren't named, such as most elements' outer s, or in no orbital, as between the atoms. Most metals' empty p shells aren't projected on, so their neighbours' counts and shares take in part of that weight."], "values": {"filled_shells": {"V 3d": {"electrons_per_atom": 3.9, "centre_eV": -1.84, "lower_mark_eV": -4.0, "upper_mark_eV": -0.5}, "Ru 4d": {"electrons_per_atom": 7.3, "centre_eV": -3.39, "lower_mark_eV": -4.6, "upper_mark_eV": -1.7}}, "states_at_the_fermi_level_per_eV_per_atom": 0.62, "mean_states_per_eV_per_atom_in_ranges_from_the_fermi_level": {"−1.5 to 0 eV": 1.16, "−0.3 to 0 eV": 0.67, "0 to 0.3 eV": 0.56, "0 to 1.5 eV": 1.1}, "shares_at_the_fermi_level_percent": {"V 3d": 77, "Ru 4d": 9, "the rest": 14}, "states_at_the_fermi_level_per_eV_per_atom_of_its_element": {"V 3d": 0.64, "Ru 4d": 0.22}}, "structure": {"cell": {"a": 2.965, "b": 4.184, "c": 8.487}, "sites": [["V", "2a", 0, 0, 0], ["V", "4j", 0.5, 0, 0.2506], ["Ru", "2c", 0.5, 0.5, 0]], "relaxed_in": "r²SCAN", "starting_structure": "a guess, made by putting other elements into another crystal's structure, and relaxing or resizing it with learned potentials"}, "ground_state": {"method": "r²SCAN", "program": "our DFT code", "energy_above_hull_meV_per_atom": 0, "magnetic_order": "none"}, "notes_on_the_results": {"notes": ["Within 1.5 eV of the Fermi level the density of states, per eV and atom and averaged over about 0.1 eV, is highest (1.95) at +1.45 eV. Within 1.5 eV of the Fermi level it is lowest (0.55) at +0.20 eV."]}, "run_times": {"this_property": ["Our DFT code, r²SCAN single point with density of states (4 atoms, 13×13×13 k-mesh, 23×23×23 k-mesh for the density of states): 16 s on 16 vCPUs (AMD EPYC)."]}}